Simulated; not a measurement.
{"formula": "Fr2PtCl6", "space_group": "Fm-3m", "property": "effective masses", "method": {"name": "r²SCAN+rVV10 without spin–orbit coupling or phonons, as the bare bands' conductivity masses, averaged over each edge's carriers at 300 K", "program": "The DFT code and BoltzTraP2 26.3.1"}, "notes": ["The distance to the next band is the least at one k-point, among the states within 0.1 eV of the edge.", "Spin–orbit coupling on its heavy atoms can change the masses markedly.", "Spin–orbit coupling splits a degenerate valence top, and in our tests on nine cubic crystals made the holes' density-of-states mass 1.8 times lighter.", "The remaining notes are on the crystal's structure and ground state.", "Nearly all the compounds of Fr from which the hull is built are copies of like elements' compounds, so a missing competing phase is likelier than usual.", "In our tests on compounds of Rh, Ir, Pd, Pt or Au with oxygen or a halogen, the gap in r²SCAN+rVV10 was typically 30 to 50% narrower than HSE06's, which may itself be too wide.", "With spin–orbit coupling a gap in r²SCAN+rVV10 is usually too narrow, so it needn't be nearer the real one than the gap without."], "caution": "Some of these results are doubtful; see the notes after them.", "values": {"electron_mass_mₑ": 0.98, "electron_density_of_states_mass_mₑ": 1.9, "effective_density_of_conduction_states_at_300_K_per_cm3": 6.8e+19, "conduction_bottom_at": "X", "distance_to_the_next_conduction_band_eV": 0.54, "hole_mass_mₑ": 12, "hole_density_of_states_mass_mₑ": 26, "effective_density_of_valence_states_at_300_K_per_cm3": 3.4e+21, "valence_top_at": "X", "distance_to_the_next_valence_band_eV": 0.0}, "structure": {"cell": {"a": 10.314}, "sites": [["Fr", "8c", 0.25, 0.25, 0.25], ["Pt", "4a", 0, 0, 0], ["Cl", "24e", 0.2268, 0, 0]], "relaxed_in": "r²SCAN+rVV10", "starting_structure": "a guess, made by putting other elements into another crystal's structure, with its cell estimated from like compounds, by learned potentials and a fit to DFT's volumes"}, "ground_state": {"method": "r²SCAN+rVV10", "program": "dft", "energy_above_hull_meV_per_atom": 0, "magnetic_order": "none"}, "notes_on_the_results": {"notes": ["Two bands meet at the valence top, to within 5 meV."], "on_the_method": {"known_error": "We have no test on bands as narrow as its holes', whose masses depend strongly on the functional, and whose real carriers often hop as small polarons."}}, "run_times": {"this_property": ["r²SCAN+rVV10 single point with band energies, 3 runs (9 atoms, 4×4×4 k-mesh): from 24 s (bands at 1 k-point) to 35 s (bands at 16 k-points) on 4 vCPUs (Intel Xeon), summing to 88 s.", "r²SCAN+rVV10 single point with band energies, 4 runs (9 atoms, 4×4×4 k-mesh): from 6 s (bands at 104 k-points) to 13 s (bands at 320 k-points) on 16 vCPUs (AMD EPYC), summing to 38 s.", "BoltzTraP2, band interpolation and Boltzmann transport (9 atoms, 8 bands, 188 irreducible k-points): 9 s on 4 vCPUs (Intel Xeon).", "Together these used 17 vCPU-minutes."]}}